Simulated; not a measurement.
{"property": "binding of a point defect to a dislocation", "host": "Mo", "host_structure": "bcc", "dislocation": "⟨100⟩ edge dislocation", "burgers_vector": "⟨100⟩, 3.13 Å long", "line": "⟨011⟩", "glide_plane": "{011}", "defect": "Ga in place of Mo", "series": ["Substitutes for Mo, and its vacancy, at the ⟨100⟩ edge dislocation in Mo, by defect", "Ga in place of Mo at the dislocations of Mo, by dislocation", "Substitutional Ga at the ⟨100⟩ edge dislocation in bcc elements, by host"], "definition": "The defect's energy in the perfect crystal less that at its best place found at the core, each over the same cell without it, so that a positive value means attraction. The defect is defined by the atoms added and removed, and may take any shape.", "cell": "A periodic cell of 588 atoms, 8.9 Å long along the line, has two straight dislocations of opposite sign. Each lies 20 Å from the nearest other, and the cell was strained to cancel its mean normal stresses across the line, which leaves shear stresses of up to 0.5 GPa. One dislocation takes the defect.", "method": "Plane-wave PAW DFT in our DFT code, at 0 K, with no vibrations or spin–orbit coupling. Every run has a cutoff of 330 eV (the middle of its fade, and below the program's default for many elements) and Gaussian smearing of 0.25 eV. PBEsol relaxed the structures, at its own lattice. The values in r²SCAN and RPBE are single points on those, scaled to each one's own volume. Each supercell's energy follows our DFT code's search for lower electronic states, magnetic ones included. The reference is a perfect supercell of 252 atoms with the same length along the line. Forces are under 0.02 eV/Å, with the atoms over 11 Å across the line from the defect held, on a 1×1×2 k-mesh that is shifted by a quarter step. Half-shifted meshes of 2×2×7 and 3×3×7 in the two cells, run from the same moments with no new search, change PBEsol's binding by +0.02 eV, which is added to each method's value. They also decide between places within 0.08 eV.", "search": "At the core the learned potential PET-MAD made 47 relaxations, from unlike sites and from random leaps. DFT relaxed 4 structures: the lowest of those and some sites picked for their strain or bonding. The perfect crystal was searched likewise, with 1 in DFT.", "known_errors": "This kind of calculation narrowly missed its check against measurements. r²SCAN gave 9 of 13 bindings within a factor of 1.5 (median error 18%), while H in Al, N in Fe, O in Ta and Ag in Al were 36 to 70% too weak. Differences between like cases had 13 of 16 signs right, but a median error of 53%, where 50% was allowed. That covers only the hosts Al, Fe, Ni, Cu, Ag, Ta and W. In a test with embedded-atom potentials, this cell bound a vacancy 3% more strongly in W and 0% more strongly in Fe than a cell over twice as wide. In 5 DFT repeats, a line at least half as long again changed the binding by 0.015 eV (3%) on average. In 11 random cases, a search twice as wide and from another seed changed none by over 0.03 eV (3%). On nine bindings in Al, Cu, Mo and W, eight of them in smaller cells, r²SCAN in VASP differed by 0.012 eV (2%) on average, and by at most 0.035 eV (9%). On 27 in Al, Nb and Ta it differed by 0.029 eV (4%) on average, and most for Fe, whose moments differed too: by 0.12 eV (14%) in Ta, and by 0.23 eV in Nb, where our DFT code found no binding. In 58 tests of r²SCAN, PBEsol and RPBE on small cells, these settings gave forces within 0.5% of those at 600 eV with the default cores.", "binding_energy_eV": {"PBEsol": 1.2, "r²SCAN": 1.28, "RPBE": 1.11}, "agreement": "All find attraction. They span 0.17 eV, or 14% of their mean size.", "by_place": {"about": "PBEsol's binding at each unlike place that it relaxed, on the relaxations' mesh, plus the finer meshes' change of the best place's binding. So the other rows can be 0.1 eV off.", "columns": ["x from the core's middle (Å)", "y", "the clean site's volume (% over the crystal's)", "nearest atoms", "binding (eV)"], "rows": [[0.8, -1.4, -6.2, "11 Mo at 2.53–3.06 Å", 1.2], [-0.6, -1.2, 1.6, "11 Mo at 2.59–3.20 Å", 1.04], [0.7, 1.2, 23.7, "9 Mo at 2.59–3.22 Å", 0.34], [3.9, -14.6, -0.3, "14 Mo at 2.72–3.12 Å", 0.0, "between the dislocations"]]}, "structures_in_PBEsol": {"about": "Of the main states. Atoms are given in Å from the guest, with z along the line, and at the core y normal to {011}. The crystal's nearest neighbours are 2.71 Å apart. A Löwdin charge depends on its basis, and suits only a comparison of the two places.", "clean_core": {"atoms_unlike_the_crystal's_by_common_neighbour_analysis_in_4.43_ang_of_line": {"other": 12}}, "at_the_core": {"ang_from_the_core's_middle": 1.6, "side": "the extra half-plane's (compressed)", "clean_site's_Voronoi_volume_percent_over_the_crystal's": -6.2, "nearest_atoms": "11 Mo at 2.53–3.06 Å", "ang_off_its_site": 0.02, "host_atoms_that_moved_over_0.3_bonds": 0, "Lowdin_charge_e": -0.86, "moment_added_to_the_cell_muB": 0.0, "atoms": ["Ga 0.00 0.00 0.00", "Mo 0.61 2.45 0.00", "Mo -1.48 -2.10 0.00", "Mo -1.34 0.24 2.21", "Mo -1.34 0.24 -2.21", "Mo 1.35 0.16 -2.22", "Mo 1.35 0.16 2.23", "Mo 1.52 -2.12 0.00", "Mo -2.67 0.41 0.00", "Mo 2.72 0.30 0.00", "Mo 0.02 -2.14 -2.20", "Mo 0.02 -2.14 2.20"]}, "in_the_perfect_crystal": {"nearest_atoms": "14 Mo at 2.74–3.10 Å", "ang_off_its_site": 0.0, "host_atoms_that_moved_over_0.3_bonds": 0, "Lowdin_charge_e": -0.83, "moment_added_to_the_cell_muB": 0.0, "atoms": ["Ga 0.00 0.00 0.00", "Mo -1.58 0.00 -2.24", "Mo -1.58 -2.24 0.00", "Mo 1.58 0.00 2.24", "Mo 1.58 2.24 0.00", "Mo -1.58 0.00 2.24", "Mo 1.58 0.00 -2.24", "Mo -1.58 2.24 0.00", "Mo 1.59 -2.24 0.00", "Mo 0.00 -2.19 -2.19", "Mo 0.00 2.19 2.19", "Mo -3.10 0.00 0.00", "Mo 0.00 2.19 -2.19", "Mo 0.00 -2.19 2.19", "Mo 3.10 0.00 0.00"]}}, "run_times": ["PBEsol relaxation of the host alone in the dipole's cell, with a search for lower electronic states, in our DFT code (588 atoms): 166 s on one H200.", "a search of a defect's sites and shapes, with the learned potential PET-MAD, 2 runs (252 to 588 atoms): 68 to 214 s each on 16 vCPUs (AMD EPYC).", "PBEsol relaxation of the defect in the dipole's cell, with a search for lower electronic states, in our DFT code, 4 runs (588 atoms): 156 to 183 s each on one H100.", "PBEsol single point of the host alone in the dipole's cell, on a finer mesh, in our DFT code (588 atoms): 70 s on one H200.", "PBEsol single point of the defect in the dipole's cell, on a finer mesh, in our DFT code (588 atoms): 89 s on one H100.", "r²SCAN single point of the defect in the dipole's cell, with a search for lower electronic states, in our DFT code (588 atoms): 266 s on one H100.", "r²SCAN single point of the host alone in the dipole's cell, with a search for lower electronic states, in our DFT code (588 atoms): 254 s on one H200.", "RPBE single point of the defect in the dipole's cell, with a search for lower electronic states, in our DFT code (588 atoms): 136 s on one H100.", "RPBE single point of the host alone in the dipole's cell, with a search for lower electronic states, in our DFT code (588 atoms): 136 s on one H200.", "PBEsol relaxation of the host alone in the perfect supercell, with a search for lower electronic states, in our DFT code (252 atoms): 1,207 s on 16 vCPUs (AMD EPYC).", "PBEsol relaxation of the defect in the perfect supercell, with a search for lower electronic states, in our DFT code (252 atoms): 35 s on one H100.", "PBEsol single point of the host alone in the perfect supercell, on a finer mesh, in our DFT code (252 atoms): 23 s on one H200.", "PBEsol single point of the defect in the perfect supercell, on a finer mesh, in our DFT code (252 atoms): 28 s on one H100.", "r²SCAN single point of the defect in the perfect supercell, with a search for lower electronic states, in our DFT code (252 atoms): 54 s on one H100.", "r²SCAN single point of the host alone in the perfect supercell, with a search for lower electronic states, in our DFT code (252 atoms): 2,073 s on 16 vCPUs (AMD EPYC).", "RPBE single point of the defect in the perfect supercell, with a search for lower electronic states, in our DFT code (252 atoms): 31 s on one H100.", "RPBE single point of the host alone in the perfect supercell, with a search for lower electronic states, in our DFT code (252 atoms): 1,298 s on 16 vCPUs (AMD EPYC)."]}